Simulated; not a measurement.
{"formula": "SrRh2Ga", "space_group": "R-3m", "property": "plasma frequency and Fermi velocity", "method": {"name": "r²SCAN", "program": "The DFT code and BoltzTraP2 26.3.1", "known_error": "In our tests on 28 metals, its plasma frequencies missed the measured ones by 13% in the median and were mostly too high, most of all in the magnets Fe and FeSn, at 1.7 and 2.6 times the measured."}, "notes": ["BoltzTraP2 interpolated the bands from 1887 irreducible k-points. The sums over the Fermi surface are at 300 K, without spin–orbit coupling. The plasma frequency is Drude's, unscreened. All electrons are taken to have one mean free path λ, which isn't calculated. Correlations that make electrons heavier are left out."], "structure": {"cell": {"a": 5.66, "c": 23.833}, "sites": [["Sr", "3a", 0, 0, 0], ["Sr", "6c", 0, 0, 0.1391], ["Rh", "18h", 0.1662, 0.8338, 0.4132], ["Ga", "3b", 0, 0, 0.5], ["Ga", "6c", 0, 0, 0.3333]], "relaxed_in": "r²SCAN", "starting_structure": "a guess, made by putting other elements into another crystal's structure, and relaxing or resizing it with learned potentials"}, "values": {"plasma_frequency_eV": 3.05, "rms_fermi_velocity_1e5_m_per_s": 3.6, "resistivity_times_mean_free_path_1e-16_ohm_m2": 20.7, "lowest_plasma_frequency_eV": 3.02, "highest_plasma_frequency_eV": 3.12, "resistivity_times_mean_free_path_along_best_axis_1e-16_ohm_m2": 19.3, "resistivity_times_mean_free_path_along_worst_axis_1e-16_ohm_m2": 21.5}, "ground_state": {"method": "r²SCAN", "program": "dft", "energy_above_hull_meV_per_atom": 4, "magnetic_order": "none"}, "notes_on_the_results": {"notes": ["The plasma frequency is 3.02 eV in the ab plane and 3.12 along c, with a root mean square of 3.05. On their own k-mesh, these sums have 0.51 states per eV and atom at the Fermi level.", "The resistivity times λ is 21.5 × 10⁻¹⁶ Ω m² in the ab plane and 19.3 along c, with a harmonic mean of 20.7."]}, "run_times": {"this_property": ["r²SCAN single point with band energies (12 atoms, 196 k-points, bands at 40 k-points): 23 s on 4 vCPUs (AMD EPYC).", "r²SCAN single point with band energies, 7 runs (12 atoms, 196 k-points): from 14 s (bands at 132 k-points) to 35 s (bands at 943 k-points) on 16 vCPUs, summing to 3.3 min.", "BoltzTraP2, band interpolation and Boltzmann transport, 4 runs (12 atoms): from 2 s (5 bands, 40 irreducible k-points) to 23 s (6 bands, 1,887 irreducible k-points) on 4 vCPUs (AMD EPYC), summing to 34 s.", "Together these used 57 vCPU-minutes."]}}